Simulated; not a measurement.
{"material": "Pm-3n Nb₃Au(100) on Pnma P₂O₅(100)", "family": "metals on semiconductors and insulators", "design": {"substrate": "P2O5", "film": "Nb3Au", "fit": 1}, "method": "One abrupt interface between two stoichiometric slabs in vacuum, at 0 K, with the film strained to the substrate. Indices are on the axes of each space group's standard setting. Each crystal was relaxed beforehand in r²SCAN+rVV10 in VASP. The learned potential PET-MAD ranked its faces and endings, and with D3 chose the arrangement, and but for magnetic metals and some other magnets set the film's thinning and inner displacements and each slab's far face, which DFT holds as they are. r²SCAN+rVV10 in our DFT code (PAW, 480 eV, dipole correction) relaxed up to 6 Å on each side of the interface, and the same atoms of each slab alone, for up to three pairs of endings. The values are those of the pair with the highest work of separation less the cost of its two cuts, which is the potential's less what the bare slabs gain in DFT. Band edges are those of the unstrained bulk crystals in HSE06, plus any spin–orbit shift from r²SCAN in VASP, lined up by the atoms' potentials in each slab's middle, and followed to the interface along any field there.", "check_against_measurements": {"summary": "The barriers were compared with published measurements on 249 pairs, whatever face was measured and with a pair's two barriers related by its measured gap, and were 0.45 eV off for electrons and 0.53 for holes (root mean square), with the largest misses on wide gaps. Their differences between two substrates under one metal beat predicting none, though for electrons only narrowly without the gaps of over 5 eV, but those between two metals on one substrate didn't: they were 0.44 eV off against 0.38, though 70% of those measured at 0.2 eV or more had the right sign. The works were compared with those of 62 pairs, mostly from liquid drops on ceramics or glass and then raised by 28% (the median by which the solid metals' calculated surface energies exceed their liquids' measured surface tensions), and were 0.76 J/m² too high on average, most of all on nitrides, SiC and diamond, and their differences were worse than predicting none (1.04 against 0.54 J/m²). The dipole is unchecked. Where two metals' barriers were calculated to differ by 0.65 eV or more, the measured difference was typically a third of that, so a ranking of metals is the calculation's, and may not hold in real contacts. The 25 electron barriers that were calculated at 0.6 eV or less, with 1.5 eV or more for holes, were 0.5 eV too low on average. About a fifth of the library was added after this comparison: most of its magnets, ordered alloys and semimetals, every crystal of over 24 atoms, and those with Pr, Nd or a noble gas. Eleven electron barriers with those metals, seven of them Cr's, were then 0.77 eV off, or 0.43 without Cr on BN, which was 2.2 eV too low. Three more were stopped unfinished.", "properties": {"electron barrier": {"bar": "missed, with an error in a change of substrate of 0.63 eV, against a bar of 0.40 and 1.31 for predicting no change", "least_change_taken_as_resolved": "0.65 eV"}, "hole barrier": {"bar": "missed, with an error in a change of substrate of 0.80 eV, against a bar of 0.40 and 1.71 for predicting no change", "least_change_taken_as_resolved": "0.8 eV"}}, "failed": {"a barrier's change between two metals on one substrate": "an error of 0.44 eV, against a bar of 0.40 and 0.38 for predicting no change", "work of separation": "an error in a change of 1.04 J/m², against a bar of 0.45 and 0.54 for predicting no change"}}, "known_limit": "Against measurements of liquid metals on crystals with a gap, this method's works of separation did worse than predicting no change. They are those of ideal, clean faces, and can be many times the measured ones, above all on diamond, SiC and nitrides.", "warnings": ["Only those faces of P₂O₅ that have small cells were tried, so it may have one of lower energy.", "Nothing tests how far the two crystals would react in time, or whether this interface could be grown. Other faces, endings or oxygen contents can give very different values."], "substrate": {"formula": "P2O5", "space_group": "Pnma", "lattice_lengths_A": [9.046, 4.888, 7.095], "face": "(100)", "cells_in_the_ending": 1, "outer_planes_before_relaxing": "O, P at 1.4 Å, O₃ at 1.7 Å, PO at 2.6 Å", "on_the_relaxed_bare_face": "each element's outermost atom lies at a depth of 0.0 Å for O and 1.3 Å for P", "hse06_gap_eV": 7.61, "r2scan_rvv10_gap_without_spin_orbit_coupling_eV": 6.35, "spin_orbit_coupling_included": false, "bare_ionisation_energy_eV": 10.91, "bare_electron_affinity_eV": 3.3}, "film": {"formula": "Nb3Au", "space_group": "Pm-3n", "lattice_lengths_A": [5.203, 5.203, 5.203], "face": "(100)", "cells_in_the_ending": 1, "outer_planes_before_relaxing": "Nb₂Au, Nb at 1.3 Å, Nb₂Au at 2.6 Å", "on_the_relaxed_bare_face": "each element's outermost atom lies at a depth of 0.0 Å for Au and 0.2 Å for Nb", "note": "The lattice lengths are the unstrained crystal's, and the bare levels the strained film's.", "bare_work_function_eV": 4.6}, "fit": "4 cells of Nb₃Au(100) on 3 of P₂O₅(100), with [011] along [001], in 104.0 Å² and 248 atoms; the film is strained by −0.4% and −3.6% in the plane and +1.6% along its normal", "values": {"electron_barrier_eV": 0.71, "hole_barrier_eV": 6.9, "work_of_separation_J_per_m2": 0.4, "shortest_distance_across_A": 2.27, "interface_dipole_eV": 0.58}, "standard_errors": {}, "definitions": {"electron_barrier_eV": "The substrate's conduction edge less the Fermi level.", "hole_barrier_eV": "The Fermi level less the substrate's valence edge.", "work_of_separation_J_per_m2": "The energy to part the interface into two relaxed slabs, with the film still strained.", "shortest_distance_across_A": "The shortest distance between an atom of the substrate and one of the film.", "interface_dipole_eV": "How far joining raises the film's levels against the substrate's, from where a common vacuum level puts them."}, "search": ["the learned potential PET-MAD, with D3's dispersion, relaxed 32 placings of 2 pairs of endings, and has a work of separation of 0.74 J/m² for this one", "P₂O₅ ends, before relaxing and in one cell of its face, in O, P at 1.4 Å, O₃ at 1.7 Å, PO at 2.6 Å", "Nb₃Au ends, before relaxing and in one cell of its face, in Nb₂Au, Nb at 1.3 Å, Nb₂Au at 2.6 Å"], "other_endings": ["in the same DFT with Nb₃Au ending in Nb, Nb₂Au at 1.3 Å, Nb at 2.6 Å, which ranks 0.11 J/m² behind: electron barrier 0.46 eV, hole barrier 7.15 eV, dipole +0.02 eV and work of separation 0.31 J/m², with a bare work function of 3.78 eV for Nb₃Au and Nb–O nearest across (its joined cell's furthest atom, of O, moved 0.41 Å; less sure, for charge in r²SCAN's own bands)"], "bonding": "shortest distance across 2.27 Å (Nb–O, the film's atom first); contacts within 1.17 times their covalent radii and 0.7 Å of both atoms' shortest: Nb–O 3.8 per nm² at 2.27–2.38 Å", "structure": {"cell_A": [[0.0, 7.095, 0.0], [-14.663, 0.0, 0.0], [0.0, 0.0, 46.08]], "symbols": "O P O O O O P P O O O O P O O P O O O O P P O O O O P O O P O O O O P P O O O O P O O P O O O O P P O O O O P O O P O O O O P P O O O O P O O P O O O O P P O O O O P O O P O O O O P P O O O O P O O P O O O O P P O O O O P O O P O O O O P P O O O O P O O P O O O O P P O O O O P O O P O O O O P P O O O O P O O P O O O O P P O O O O P O Nb Nb Nb Au Nb Nb Nb Au Nb Nb Nb Au Nb Nb Nb Au Nb Nb Nb Au Nb Nb Nb Au Nb Nb Nb Au Nb Nb Nb Au Nb Nb Nb Au Nb Nb Nb Au Nb Nb Nb Au Nb Nb Nb Au Nb Nb Nb Au Nb Nb Nb Au Nb Nb Nb Au Nb Nb Nb Au Nb Nb Nb Au Nb Nb Nb Au Nb Nb Nb Au Nb Nb Nb Au", "substrate_atoms": 168, "positions_from_the_learned_potential_A": [[-6.12, 6.56, 6.75], [-6.11, 5.93, 8.04], [-4.88, 4.97, 8.33], [-7.32, 4.96, 8.34], [-6.11, 2.23, 8.45], [-6.11, 6.87, 9.33], [-8.55, 4.91, 9.33], [-6.11, 1.34, 9.59], [-8.56, 3.37, 9.68], [-8.56, 5.88, 10.41], [-9.77, 1.43, 10.58], [-7.34, 1.43, 10.58], [-8.55, 2.37, 10.9], [-6.11, 4.16, 11.25], [-8.55, 2.89, 12.25], [-6.11, 4.65, 12.61], [-4.89, 5.58, 12.96], [-7.32, 5.58, 12.96], [-6.11, 1.13, 13.04], [-6.11, 3.62, 13.79], [-8.55, 5.63, 13.94], [-6.11, 2.08, 14.13], [-8.55, 0.07, 14.28], [-8.55, 4.67, 15.02], [-9.77, 2.03, 15.11], [-7.34, 2.03, 15.11], [-8.55, 1.11, 15.45], [-6.11, 6.48, 15.77], [-8.55, 0.62, 16.82], [-6.11, 5.99, 17.14], [-4.89, 5.06, 17.48], [-7.32, 5.06, 17.48], [-6.11, 2.42, 17.57], [-6.11, 7.03, 18.32], [-8.55, 5.02, 18.46], [-6.11, 1.47, 18.65], [-8.55, 3.48, 18.8], [-8.55, 5.97, 19.55], [-9.77, 1.51, 19.63], [-7.34, 1.51, 19.63], [-8.55, 2.44, 19.95], [-6.11, 4.1, 20.4], [-8.57, 2.94, 21.33], [-6.12, 4.66, 21.73], [-4.88, 5.58, 22.07], [-7.3, 5.66, 22.04], [-6.12, 1.18, 22.28], [-6.18, 3.69, 23.01], [-8.59, 5.77, 22.93], [-6.13, 2.16, 23.33], [-8.57, 0.26, 23.18], [-8.65, 4.97, 24.13], [-9.69, 2.38, 23.9], [-7.31, 2.01, 24.42], [-8.7, 1.27, 24.35], [-9.16, 0.7, 25.63], [-1.24, 6.56, 6.75], [-1.22, 5.93, 8.04], [-14.66, 4.97, 8.33], [-2.44, 4.96, 8.34], [-1.22, 2.23, 8.45], [-1.22, 6.87, 9.33], [-3.66, 4.91, 9.33], [-1.22, 1.34, 9.59], [-3.67, 3.37, 9.68], [-3.67, 5.88, 10.41], [-4.88, 1.43, 10.58], [-2.45, 1.43, 10.58], [-3.67, 2.37, 10.9], [-1.22, 4.16, 11.25], [-3.67, 2.89, 12.25], [-1.22, 4.65, 12.61], [-0.01, 5.58, 12.96], [-2.44, 5.58, 12.96], [-1.22, 1.13, 13.04], [-1.22, 3.62, 13.79], [-3.67, 5.63, 13.94], [-1.22, 2.08, 14.13], [-3.67, 0.07, 14.28], [-3.67, 4.67, 15.02], [-4.88, 2.03, 15.11], [-2.45, 2.03, 15.11], [-3.67, 1.11, 15.45], [-1.22, 6.48, 15.77], [-3.67, 0.62, 16.82], [-1.22, 5.99, 17.14], [-0.01, 5.06, 17.48], [-2.44, 5.06, 17.48], [-1.22, 2.42, 17.57], [-1.22, 7.03, 18.32], [-3.67, 5.02, 18.46], [-1.22, 1.47, 18.65], [-3.67, 3.48, 18.8], [-3.67, 5.97, 19.55], [-4.88, 1.51, 19.63], [-2.45, 1.51, 19.63], [-3.67, 2.44, 19.96], [-1.23, 4.06, 20.43], [-3.67, 2.91, 21.36], [-1.18, 4.63, 21.75], [-0.0, 5.63, 22.0], [-2.41, 5.57, 22.11], [-1.16, 1.16, 22.29], [-1.08, 3.67, 23.03], [-3.66, 5.67, 23.05], [-1.13, 2.14, 23.35], [-3.66, 0.16, 23.31], [-3.68, 4.86, 24.25], [-4.88, 2.1, 24.33], [-2.39, 2.09, 24.34], [-3.64, 1.16, 24.5], [-3.6, 0.52, 25.85], [-11.01, 6.56, 6.75], [-11.0, 5.93, 8.04], [-9.77, 4.97, 8.33], [-12.21, 4.96, 8.34], [-11.0, 2.23, 8.45], [-11.0, 6.87, 9.33], [-13.44, 4.91, 9.33], [-11.0, 1.34, 9.59], [-13.45, 3.37, 9.68], [-13.44, 5.88, 10.41], [-14.65, 1.43, 10.58], [-12.23, 1.43, 10.58], [-13.44, 2.37, 10.9], [-11.0, 4.16, 11.25], [-13.44, 2.89, 12.25], [-11.0, 4.65, 12.61], [-9.78, 5.58, 12.96], [-12.21, 5.58, 12.96], [-11.0, 1.13, 13.04], [-11.0, 3.62, 13.79], [-13.44, 5.63, 13.94], [-11.0, 2.08, 14.13], [-13.44, 0.07, 14.28], [-13.44, 4.67, 15.02], [-14.66, 2.03, 15.11], [-12.23, 2.03, 15.11], [-13.44, 1.11, 15.45], [-11.0, 6.48, 15.77], [-13.44, 0.62, 16.82], [-11.0, 5.99, 17.14], [-9.78, 5.06, 17.48], [-12.21, 5.06, 17.48], [-11.0, 2.42, 17.57], [-11.0, 7.03, 18.32], [-13.44, 5.02, 18.46], [-11.0, 1.47, 18.65], [-13.44, 3.48, 18.8], [-13.44, 5.97, 19.55], [-14.66, 1.51, 19.63], [-12.23, 1.51, 19.63], [-13.44, 2.44, 19.95], [-10.98, 4.3, 20.14], [-13.42, 2.94, 21.34], [-10.99, 4.83, 21.48], [-9.77, 5.72, 21.9], [-12.2, 5.77, 21.85], [-11.02, 1.21, 22.07], [-11.09, 3.81, 22.67], [-13.38, 5.78, 22.88], [-11.0, 2.3, 23.01], [-13.42, 0.27, 23.13], [-13.3, 4.96, 24.07], [-14.61, 1.97, 24.45], [-12.18, 2.24, 24.1], [-13.25, 1.15, 24.41], [-12.88, 0.38, 25.6], [-12.83, 2.25, 39.33], [-0.89, 3.18, 38.09], [-13.74, 4.88, 38.09], [-14.65, 0.47, 38.28], [-12.82, 2.25, 36.89], [-0.91, 1.35, 35.57], [-2.73, 3.17, 35.57], [-14.65, 4.03, 35.51], [-12.82, 2.26, 34.23], [-0.91, 3.17, 32.91], [-13.72, 4.9, 32.91], [-14.65, 0.49, 32.91], [-12.8, 2.25, 31.55], [-0.9, 1.37, 30.35], [-2.7, 3.17, 30.28], [-14.64, 4.04, 30.36], [-12.81, 2.28, 28.88], [-0.89, 3.2, 27.84], [-13.77, 4.86, 27.81], [-0.11, 0.48, 27.76], [-5.5, 2.25, 39.33], [-8.22, 3.18, 38.09], [-6.41, 4.88, 38.09], [-7.32, 0.47, 38.28], [-5.49, 2.25, 36.89], [-8.24, 1.35, 35.57], [-10.06, 3.17, 35.57], [-7.32, 4.03, 35.51], [-5.49, 2.26, 34.23], [-8.24, 3.17, 32.91], [-6.39, 4.9, 32.91], [-7.32, 0.49, 32.91], [-5.47, 2.25, 31.56], [-8.27, 1.34, 30.27], [-10.06, 3.16, 30.28], [-7.31, 4.03, 30.38], [-5.47, 2.27, 28.9], [-8.21, 3.19, 27.92], [-6.42, 4.84, 27.83], [-7.22, 0.44, 27.75], [-1.83, 5.79, 39.33], [-4.55, 6.73, 38.09], [-2.75, 1.33, 38.09], [-3.66, 4.02, 38.28], [-1.83, 5.8, 36.89], [-4.58, 4.9, 35.57], [-6.4, 6.72, 35.57], [-3.65, 0.49, 35.51], [-1.82, 5.81, 34.23], [-4.58, 6.72, 32.91], [-2.73, 1.35, 32.91], [-3.65, 4.03, 32.91], [-1.83, 5.81, 31.56], [-4.6, 4.89, 30.26], [-6.39, 6.7, 30.33], [-3.65, 0.47, 30.3], [-1.86, 5.75, 28.89], [-4.54, 6.68, 27.73], [-2.77, 1.37, 27.8], [-3.67, 4.01, 27.61], [-9.16, 5.79, 39.33], [-11.89, 6.73, 38.09], [-10.08, 1.33, 38.09], [-10.99, 4.02, 38.28], [-9.16, 5.8, 36.89], [-11.91, 4.9, 35.57], [-13.73, 6.72, 35.57], [-10.99, 0.49, 35.51], [-9.15, 5.81, 34.23], [-11.91, 6.72, 32.91], [-10.06, 1.35, 32.91], [-10.98, 4.03, 32.91], [-9.17, 5.82, 31.55], [-11.92, 4.9, 30.26], [-13.7, 6.71, 30.27], [-10.99, 0.48, 30.26], [-9.18, 5.77, 28.89], [-11.98, 6.87, 27.62], [-10.02, 1.22, 27.64], [-10.99, 4.02, 27.66]], "relaxed_positions_A": [[-6.12, 6.56, 6.75], [-6.11, 5.93, 8.04], [-4.88, 4.97, 8.33], [-7.32, 4.96, 8.34], [-6.11, 2.23, 8.45], [-6.11, 6.87, 9.33], [-8.55, 4.91, 9.33], [-6.11, 1.34, 9.59], [-8.56, 3.37, 9.68], [-8.56, 5.88, 10.41], [-9.77, 1.43, 10.58], [-7.34, 1.43, 10.58], [-8.55, 2.37, 10.9], [-6.11, 4.16, 11.25], [-8.55, 2.89, 12.25], [-6.11, 4.65, 12.61], [-4.89, 5.58, 12.96], [-7.32, 5.58, 12.96], [-6.11, 1.13, 13.04], [-6.11, 3.62, 13.79], [-8.55, 5.63, 13.94], [-6.11, 2.08, 14.13], [-8.55, 0.07, 14.28], [-8.55, 4.67, 15.02], [-9.77, 2.03, 15.11], [-7.34, 2.03, 15.11], [-8.55, 1.11, 15.45], [-6.11, 6.48, 15.77], [-8.55, 0.62, 16.82], [-6.11, 5.99, 17.14], [-4.89, 5.06, 17.48], [-7.32, 5.06, 17.48], [-6.11, 2.42, 17.57], [-6.11, 7.03, 18.32], [-8.55, 5.02, 18.46], [-6.11, 1.47, 18.65], [-8.55, 3.48, 18.8], [-8.55, 5.97, 19.55], [-9.77, 1.51, 19.63], [-7.34, 1.51, 19.63], [-8.55, 2.45, 19.97], [-6.11, 4.1, 20.45], [-8.57, 2.95, 21.34], [-6.13, 4.64, 21.81], [-4.89, 5.57, 22.12], [-7.32, 5.62, 22.07], [-6.14, 1.18, 22.29], [-6.19, 3.66, 23.05], [-8.6, 5.75, 22.99], [-6.15, 2.11, 23.4], [-8.57, 0.22, 23.24], [-8.69, 4.88, 24.13], [-9.69, 2.34, 23.92], [-7.34, 1.97, 24.46], [-8.74, 1.21, 24.46], [-9.31, 0.58, 25.64], [-1.24, 6.56, 6.75], [-1.22, 5.93, 8.04], [-14.66, 4.97, 8.33], [-2.44, 4.96, 8.34], [-1.22, 2.23, 8.45], [-1.22, 6.87, 9.33], [-3.66, 4.91, 9.33], [-1.22, 1.34, 9.59], [-3.67, 3.37, 9.68], [-3.67, 5.88, 10.41], [-4.88, 1.43, 10.58], [-2.45, 1.43, 10.58], [-3.67, 2.37, 10.9], [-1.22, 4.16, 11.25], [-3.67, 2.89, 12.25], [-1.22, 4.65, 12.61], [-0.01, 5.58, 12.96], [-2.44, 5.58, 12.96], [-1.22, 1.13, 13.04], [-1.22, 3.62, 13.79], [-3.67, 5.63, 13.94], [-1.22, 2.08, 14.13], [-3.67, 0.07, 14.28], [-3.67, 4.67, 15.02], [-4.88, 2.03, 15.11], [-2.45, 2.03, 15.11], [-3.67, 1.11, 15.45], [-1.22, 6.48, 15.77], [-3.67, 0.62, 16.82], [-1.22, 5.99, 17.14], [-0.01, 5.06, 17.48], [-2.44, 5.06, 17.48], [-1.22, 2.42, 17.57], [-1.22, 7.03, 18.32], [-3.67, 5.02, 18.46], [-1.22, 1.47, 18.65], [-3.67, 3.48, 18.8], [-3.67, 5.97, 19.55], [-4.88, 1.51, 19.63], [-2.45, 1.51, 19.63], [-3.67, 2.44, 19.99], [-1.23, 4.1, 20.44], [-3.66, 2.91, 21.36], [-1.2, 4.64, 21.79], [-0.01, 5.64, 22.03], [-2.43, 5.56, 22.12], [-1.16, 1.18, 22.27], [-1.09, 3.66, 23.03], [-3.66, 5.65, 23.11], [-1.13, 2.11, 23.38], [-3.66, 0.13, 23.36], [-3.66, 4.77, 24.25], [-4.89, 2.06, 24.36], [-2.42, 2.08, 24.32], [-3.64, 1.13, 24.58], [-3.59, 0.46, 25.88], [-11.01, 6.56, 6.75], [-11.0, 5.93, 8.04], [-9.77, 4.97, 8.33], [-12.21, 4.96, 8.34], [-11.0, 2.23, 8.45], [-11.0, 6.87, 9.33], [-13.44, 4.91, 9.33], [-11.0, 1.34, 9.59], [-13.45, 3.37, 9.68], [-13.44, 5.88, 10.41], [-14.65, 1.43, 10.58], [-12.23, 1.43, 10.58], [-13.44, 2.37, 10.9], [-11.0, 4.16, 11.25], [-13.44, 2.89, 12.25], [-11.0, 4.65, 12.61], [-9.78, 5.58, 12.96], [-12.21, 5.58, 12.96], [-11.0, 1.13, 13.04], [-11.0, 3.62, 13.79], [-13.44, 5.63, 13.94], [-11.0, 2.08, 14.13], [-13.44, 0.07, 14.28], [-13.44, 4.67, 15.02], [-14.66, 2.03, 15.11], [-12.23, 2.03, 15.11], [-13.44, 1.11, 15.45], [-11.0, 6.48, 15.77], [-13.44, 0.62, 16.82], [-11.0, 5.99, 17.14], [-9.78, 5.06, 17.48], [-12.21, 5.06, 17.48], [-11.0, 2.42, 17.57], [-11.0, 7.03, 18.32], [-13.44, 5.02, 18.46], [-11.0, 1.47, 18.65], [-13.44, 3.48, 18.8], [-13.44, 5.97, 19.55], [-14.66, 1.51, 19.63], [-12.23, 1.51, 19.63], [-13.44, 2.44, 19.97], [-10.98, 4.32, 20.16], [-13.42, 2.95, 21.34], [-11.0, 4.82, 21.53], [-9.77, 5.72, 21.92], [-12.21, 5.75, 21.87], [-11.03, 1.24, 22.05], [-11.06, 3.79, 22.69], [-13.38, 5.77, 22.94], [-11.0, 2.28, 23.06], [-13.42, 0.24, 23.18], [-13.3, 4.89, 24.07], [-14.61, 1.95, 24.46], [-12.2, 2.24, 24.08], [-13.24, 1.13, 24.49], [-12.76, 0.33, 25.6], [-12.84, 2.21, 39.41], [-0.9, 3.14, 38.17], [-13.75, 4.84, 38.17], [-14.66, 0.44, 38.36], [-12.83, 2.22, 36.97], [-0.92, 1.31, 35.65], [-2.74, 3.13, 35.65], [-14.66, 4.0, 35.59], [-12.83, 2.23, 34.32], [-0.92, 3.13, 33.0], [-13.73, 4.87, 32.99], [-14.66, 0.45, 32.99], [-12.82, 2.22, 31.69], [-0.93, 1.35, 30.43], [-2.73, 3.13, 30.37], [-14.66, 4.02, 30.45], [-12.83, 2.25, 29.0], [-0.93, 3.13, 27.94], [-13.69, 4.84, 27.96], [-0.14, 0.43, 27.84], [-5.51, 2.21, 39.41], [-8.23, 3.14, 38.17], [-6.42, 4.84, 38.17], [-7.33, 0.44, 38.36], [-5.5, 2.22, 36.97], [-8.25, 1.31, 35.65], [-10.07, 3.13, 35.65], [-7.33, 4.0, 35.59], [-5.5, 2.23, 34.32], [-8.25, 3.13, 33.0], [-6.4, 4.87, 32.99], [-7.33, 0.45, 32.99], [-5.48, 2.2, 31.71], [-8.27, 1.31, 30.37], [-10.04, 3.12, 30.37], [-7.31, 3.98, 30.46], [-5.46, 2.25, 29.0], [-8.29, 3.15, 28.01], [-6.42, 4.87, 27.91], [-7.19, 0.47, 27.81], [-1.84, 5.76, 39.41], [-4.56, 6.69, 38.17], [-2.76, 1.3, 38.17], [-3.67, 3.98, 38.36], [-1.83, 5.76, 36.97], [-4.59, 4.86, 35.65], [-6.41, 6.68, 35.65], [-3.66, 0.45, 35.59], [-1.83, 5.77, 34.32], [-4.58, 6.68, 33.0], [-2.73, 1.32, 32.99], [-3.66, 4.0, 32.99], [-1.84, 5.79, 31.71], [-4.59, 4.86, 30.35], [-6.39, 6.64, 30.41], [-3.67, 0.44, 30.4], [-1.88, 5.73, 29.01], [-4.53, 6.59, 27.84], [-2.78, 1.37, 27.91], [-3.67, 3.97, 27.67], [-9.17, 5.76, 39.41], [-11.89, 6.69, 38.17], [-10.09, 1.3, 38.17], [-11.0, 3.98, 38.36], [-9.17, 5.76, 36.97], [-11.92, 4.86, 35.65], [-13.74, 6.68, 35.65], [-10.99, 0.45, 35.59], [-9.16, 5.77, 34.32], [-11.92, 6.68, 33.0], [-10.07, 1.32, 32.99], [-10.99, 4.0, 32.99], [-9.17, 5.78, 31.69], [-11.94, 4.87, 30.34], [-13.71, 6.68, 30.38], [-11.0, 0.45, 30.33], [-9.16, 5.75, 29.0], [-12.04, 6.85, 27.72], [-9.95, 1.15, 27.74], [-10.99, 3.99, 27.72]], "largest_force_eV_per_A": 0.127}, "run_times": ["structure search with the learned potential PET-MAD and D3 (248 atoms): 1,286 s on 16 vCPUs (AMD EPYC).", "r²SCAN+rVV10 potentials and edges of a bulk crystal in our DFT code (28 atoms): 7 s on 16 vCPUs (AMD EPYC).", "HSE06 band edges of a bulk crystal in our DFT code (28 atoms): 6 s on 60 vCPUs (AMD EPYC).", "r²SCAN+rVV10 relaxation of a slab in our DFT code, 5 runs (80 to 248 atoms): 72 to 2,162 s each on 16 vCPUs (AMD EPYC, Intel Xeon).", "r²SCAN+rVV10 single point of a slab in our DFT code, 2 runs (248 atoms): 271 to 313 s each on 60 vCPUs (AMD EPYC, Intel Xeon).", "r²SCAN+rVV10 single point of a slab in our DFT code, 3 runs (80 to 168 atoms): 93 to 129 s each on 16 vCPUs (AMD EPYC, Intel Xeon)."]}